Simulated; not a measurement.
{"formula": "Ra2ZnF6", "space_group": "I4/mmm", "property": "Bader charges", "method": {"name": "r²SCAN, with Bader's analysis of the density", "program": "our DFT code", "known_error": "In our tests on over 100 crystals, our DFT code's and VASP's mean charges of an element differed by 0.01 e in the median, and by about 0.3 e at most, in perchlorates, where our DFT code's match a calculation with all the electrons."}, "notes": ["A Bader charge is not an oxidation state: in a salt it's usually smaller, and in an alloy it also counts how the atoms share the space.", "Our own script averages the atoms' charges, and gives any maximum of the density on a bond between two like atoms of a non-metal or metalloid to those atoms.", "The values leave out spin–orbit coupling.", "The remaining notes are on the crystal's structure and ground state.", "Nearly all the compounds of Ra from which the hull is built are copies of like elements' compounds, so a missing competing phase is likelier than usual.", "The gap of a halide in r²SCAN is typically 25 to 35% too narrow, by our tests."], "structure": {"cell": {"a": 4.198, "c": 16.321}, "sites": [["Ra", "4e", 0, 0, 0.3521], ["Zn", "2a", 0, 0, 0], ["F", "4c", 0, 0.5, 0], ["F", "4d", 0, 0.5, 0.25], ["F", "4e", 0, 0, 0.1181]], "relaxed_in": "r²SCAN", "starting_structure": "a guess, made by putting other elements into another crystal's structure, with its cell estimated from like compounds, by learned potentials and a fit to DFT's volumes"}, "values": {"mean_charges_e": {"Ra": 1.76, "Zn": 1.49, "F": -0.83}, "mean_basin_volumes_Å3": {"Ra": 26.3, "Zn": 8.5, "F": 13.8}}, "ground_state": {"method": "r²SCAN", "program": "our DFT code", "energy_above_hull_meV_per_atom": 0, "magnetic_order": "none"}, "run_times": {"this_property": ["Our DFT code, r²SCAN single point with Bader charges (9 atoms, 243 k-points): 11 s on 4 vCPUs (Intel Xeon)."]}}